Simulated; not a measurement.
{"capacitor": "A film of polar (Pca2₁) HfO₂ (001), 8 cation planes thick, at the polar bulk's lattice, between Rh(110) electrodes, polarised upwards, with one O moved from the film's outermost layer into the electrode at the top face", "model": "It's a periodic stack at 0 K, which starts as one domain with abrupt, coherent interfaces, though the search may move their outermost anions. One slab of the electrode joins the film's top to the next image's bottom, which shorts the capacitor. The cell's area is 78.5 Å², each plane has 6 of the film's cations, and the electrodes are strained onto it. Unless a change is named, the film starts stoichiometric, with each face ending in half of a plane of O, one for each outermost cation. Polarisation is counted from the cubic fluorite's, with every O kept between its two planes of cations.", "method": "Plane-wave PAW DFT in VASP 6.6.1 at 520 eV, with 2 irreducible k-points, Gaussian smearing of 0.15 eV and no spin. For each face the learned potential PET-MAD proposed structures, from a basin-hopping search of the registry and the outermost atoms' places, at one orientation of the electrode. Where it found several low ones, they were ranked by three DFT steps each, in a film of 6 cation planes whose middle was held as in the bulk. The whole stack's atoms and its third cell vector were then relaxed in r²SCAN+rVV10, with PET-MAD proposing the steps. Every other method is a single point on that structure. In that relaxed stack PET-MAD tried 18 anions to take and 24 places for the atom. After three DFT steps its best starts had 0.00 eV and 0.02 eV over the one that was relaxed in r²SCAN+rVV10, as a neutral cell. The defect repeats every 79 Å² (1.3×10¹⁴ cm⁻²), with its nearest image 5.2 Å away. A defect can trade electrons with the electrodes, and a charged one is then a sheet of charge, which can cost more than a dilute one would. No atom enters or leaves the cell. Where atoms took each other's sites, the defect is given where it ended. The emptied site is carried with the cation planes beside it. The bands' shifts are those of the electrostatic potential at the cations. A barrier is the distance from the Fermi level to the film's band edge, extrapolated to its outermost cations along the straight line of the electrostatic potential at its middle's atoms, whose slope is the field. In a polar (001) fluorite that line is fitted with a tail from each face, which falls to 31% a plane, so its field is the one that the middle would have without the faces' distortions. r²SCAN+rVV10's edges are those of a crystal that repeats the film's middle, on a Γ-centred mesh and without spin–orbit coupling. A layer's offset is null where it lacks a fifth or more of the bulk's anions. The outermost layer has the O on both sides of the outermost cations.", "known_errors": "Against measurements of which electrode takes more oxygen from Hf₀.₅Zr₀.₅O₂, three of four pairs are in the right order, which just misses our mark. TiN rightly comes before RuO₂, Mo and Pt, but W wrongly comes after Pt, by 0.3 eV (9%). Faces of nearly the same energy can have very different barriers, and the search can miss a lower one. Between HfO₂, Hf₀.₅Zr₀.₅O₂ and ZrO₂ on one electrode, beyond the usual shift between those films, 30% of the barriers differed by over 0.25 eV (14% of their mean), and the worst by 2.5 eV, which can reverse the change on switching. So such a difference may come from the face that was found, and not from the film or electrode.", "numerical_checks": "The relaxation took 8 DFT points, and left a largest force of 0.028 eV/Å. A single point with spin ended with no moment over 0.05 µB.", "the_film's_bulk": {"lattice": "stress-free", "atoms_in_its_cell": 12, "that_cell's_r²SCAN+rVV10_edges_A": [5.221, 5.012, 5.035], "angles_deg": [90.0, 90.0, 90.0], "gaps_eV": {"r²SCAN+rVV10": 4.95, "PBEsol": 4.36, "LDA": 4.28, "RPBE": 4.54, "TASK": 5.82, "HSE06": 6.12}, "the_polar_phase's_r²SCAN+rVV10_polarisation_across_the_film_uC_per_cm2": 54.8, "its_PBEsol_optical_permittivity": 5.0}, "the_electrodes": {"crystal": "fcc Rh", "face": "Rh(110)", "r²SCAN+rVV10_bulk_a_b_c_A": [3.795, 3.795, 3.795], "principal_strains_to_fit_the_film_percent": [-1.0, -2.7], "atomic_planes": 7, "atoms_in_its_first_plane": {"Rh": 8}}, "energy_to_make_it_eV": {"r²SCAN+rVV10": 4.02, "PBEsol": 3.78, "LDA": 3.68, "RPBE": 3.93, "the_methods_agree_in_sign": "yes", "PBEsol_on_a_finer_k-mesh": 3.75}, "without_the_defect": {"outcome": "It stays polar, with 106% of the bulk's polarisation across its middle.", "r²SCAN+rVV10_barriers_at_the_bottom_and_top_eV": {"for_electrons": [2.59, 3.0], "for_holes": [2.39, 1.98]}, "r²SCAN+rVV10_upward_field_MV_per_cm": 2.4}, "r²SCAN+rVV10_surroundings": {"the_emptied_site": {"height_above_the_bottom_cation_plane_A": 17.88, "its_nearest_atoms_before_A": "Hf 2.00; Hf 2.02; Rh 2.17; O 2.75; O 2.75; O 2.78; O 2.84; O 2.88", "and_after_A": "Hf 1.87; O 1.95; Hf 2.01; O 2.46; Rh 2.55; Rh 2.68; O 2.75; O 2.97"}, "the_moved_or_added_atom": {"height_above_the_bottom_cation_plane_A": 20.57, "its_nearest_atoms_A": "Rh 1.94; Rh 1.96; Rh 1.97; Rh 2.01; Rh 2.77; Rh 2.91; Rh 2.94; Rh 2.99", "Bader_charge_e": -0.84, "depth_past_the_electrode's_first_plane_of_metal_A": 0.9}, "electrons_that_the_electrode's_own_atoms_gain_at_the_bottom_and_top_by_Bader": [0.04, -0.13], "cation_planes_from_the_bottom": {"height_A": [0.0, 2.49, 5.02, 7.53, 10.05, 12.56, 15.05, 17.46], "cations'_offset_above_their_layer's_anions_A": [null, 0.29, 0.3, 0.29, 0.3, 0.3, 0.32, null], "that_offset_in_the_bulk_A": [0.29, 0.29, 0.29, 0.29, 0.29, 0.29, 0.29, 0.29], "states_at_the_Fermi_level_per_eV_and_cation": [0.053, 0.0047, 0.00024, 2e-05, 4.4e-05, 0.0005, 0.0058, 0.11], "cations'_mean_Bader_charge_e": [2.58, 2.65, 2.65, 2.66, 2.66, 2.66, 2.65, 2.37], "that_offset_without_the_defect_A": [null, 0.3, 0.31, 0.3, 0.31, 0.31, 0.33, null], "the_defect's_shift_of_the_bands_against_the_Fermi_level_eV": [-0.06, -0.1, -0.14, -0.18, -0.22, -0.25, -0.28, -0.15]}}, "r²SCAN+rVV10_structure": {"formula": "O96Hf48Rh56", "cell_A": [[5.221, 0.0, 0.0], [0.0, 15.035, 0.0], [-1.855, 4.47, 30.717]], "only_these_atoms_are_printed": "those within 4.5 Å of the defect", "the_emptied_site_x_y_z_A": [1.95, 6.72, 17.88], "atoms_x_y_z_A": "Hf 2.44 7.60 14.98; Hf 5.08 4.76 15.08; O 3.44 5.86 15.46; O 1.09 6.32 16.18; O 1.26 8.85 16.29; O 3.90 8.35 16.35; O 1.28 3.80 16.39; O 3.87 3.53 16.50; Hf 2.62 5.10 17.23; Hf 2.69 9.93 17.36; O 4.67 10.54 17.37; Hf 0.16 7.59 17.61; O 4.29 5.97 17.95; Rh 4.55 9.49 19.18; Rh 1.90 8.75 19.63; Rh 4.44 4.87 19.68; Rh 1.80 4.93 19.70; O 4.43 8.14 20.57; Rh 0.61 6.83 20.97; Rh 3.07 6.79 21.03; Rh 3.15 10.74 21.08; Rh 0.60 10.74 21.08; Rh 1.85 8.78 22.39; Rh 4.46 8.87 22.45; Rh 4.45 4.99 22.46; Rh 1.84 5.02 22.47; Rh 0.53 6.91 23.78; Rh 3.16 6.91 23.79; Rh 0.55 10.64 23.83; Rh 3.16 10.64 23.84"}, "notes_on_the_results": {"doubts": ["At one face or both, the electrode's atoms moved by a median of up to 0.6 Å against the film, so the energy includes its sliding or rearranging."]}, "run_times": ["r²SCAN+rVV10 relaxation of the film's bulk crystal in VASP (12 atoms): 678 s on 32 vCPUs (AMD EPYC).", "r²SCAN+rVV10, PBEsol, LDA, RPBE, TASK band edges of the film's bulk crystal in VASP (12 atoms): 100 s on 32 vCPUs (AMD EPYC).", "HSE06 band edges of the film's bulk crystal in VASP (12 atoms): 1,671 s on 32 vCPUs (AMD EPYC).", "r²SCAN+rVV10 Berry phases and PBEsol optical permittivity of the film's bulk crystal in VASP (12 atoms): 1,045 s on 32 vCPUs (AMD EPYC).", "r²SCAN+rVV10 relaxation of an electrode's bulk crystal in VASP (4 atoms): 387 s on 16 vCPUs (AMD EPYC).", "search for an interface's structure with the learned potential PET-MAD, 2 runs (128 atoms): 622 to 1,002 s each on 32 vCPUs (AMD EPYC, Intel Xeon).", "first relaxation of a capacitor with the learned potential PET-MAD, 8 runs (164 to 200 atoms): 17 to 25 s each on 8 vCPUs (AMD EPYC, Intel Xeon).", "r²SCAN+rVV10 relaxation of a capacitor in VASP, with steps from PET-MAD, 11 runs (164 to 200 atoms): 2,304 to 5,284 s each on 32 vCPUs (AMD EPYC, Intel Xeon).", "search for a defect's site with the learned potential PET-MAD (200 atoms): 374 s on 32 vCPUs (Intel Xeon).", "r²SCAN+rVV10 single point of a capacitor in VASP, with Bader charges by critic2, 2 runs (200 atoms): 1,957 to 2,497 s each on 32 vCPUs (AMD EPYC).", "PBEsol, LDA, RPBE single points of a capacitor in VASP, 2 runs (200 atoms): 2,021 to 3,777 s each on 32 vCPUs (AMD EPYC, Intel Xeon).", "PBEsol single point of a capacitor in VASP, 2 runs (200 atoms): 1,584 to 2,215 s each on 32 vCPUs (AMD EPYC).", "r²SCAN+rVV10 single point of a capacitor with spin in VASP, 2 runs (200 atoms): 4,233 to 4,333 s each on 32 vCPUs (AMD EPYC).", "TASK single point of a capacitor in VASP (200 atoms): 1,593 s on 32 vCPUs (AMD EPYC).", "r²SCAN+rVV10 band edges and Berry phase of a crystal that repeats the film's middle in VASP (12 atoms): 87 s on 32 vCPUs (AMD EPYC)."]}